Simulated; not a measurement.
{"film": "amorphous In–Zn oxide (In:Zn = 1:5)", "defect": "an oxygen vacancy", "series": "Oxygen vacancies in amorphous In–Zn oxide (In:Zn = 1:5), from site to site", "method": "Plane-wave PAW DFT in our DFT code, at the one k-point (¼, ¼, ¼) and at the film's own fixed lattice. r²SCAN found the structures, with the middle of a smooth cutoff at 330 eV in the searches and then at 540 eV. HSE06, DD-PBE0 and HISS are single points at those structures, at 510 eV. DD-PBE0 has 1/ε∞ = 0.253 of exact exchange, by the film's calculated ε∞, and HISS is a double range-separated hybrid. An even number of electrons was relaxed without spin, and then tested for a lower magnetic state in r²SCAN, but in the hybrids only at saddles with a narrow gap. \"HSE06, relaxed\" is no single point, but has each structure converged again in HSE06. At each charge DFT relaxed starting structures about the site, and for a full shell that stayed there a learned potential proposed more. The lowest form at the site was taken, which needn't be the lowest in the cell. Where hops were searched, it then settled, step by step, into any lower minimum that it reaches with its electrons kept, either over less than 0.2 eV or, if that minimum is no hop away, by a way no higher than its lowest hop. Values are for the settled form unless they say otherwise. A vacancy lies at that O site of the perfect film which is left over when all O are matched to those by the least movement, so it can move while trapped electrons stay on some of the same metals. An ionised one often settles at another site, and its main level then includes that move. Annealing, which wasn't done, would let an ionised one find lower sites and the glass close up further about it, and so raise its levels. A hop moves an O or H by over 1.5 Å to another site, or changes what an H is bonded to. It keeps any trapped electrons at every minimum and saddle on its way, and in r²SCAN has a barrier back of at least 0.15 eV. Its barrier is r²SCAN's highest saddle over the start, with no zero-point energy or correction for images. Where it has several, those within 0.1 eV of that one were tested too, and some lower ones, as where its prefactor is large. Its rate adds the waiting time over any of them that lengthens the wait by a quarter or more in some method. An untested one may still be the slowest. A rate is along that one way, and counts no time in any minimum but the start. A hop's end may fall further. A single hop may be undone, so these aren't the activation energies of diffusion. Climbing-image nudged elastic bands (NEBs) ran towards the likeliest neighbouring minima. A saddle was sought at each hump, and any that converged was relaxed down both sides, until saddles, or NEBs with no hump, joined the two ends, or a few rounds had run. The lowest hops found are given, with each sort of end in turn. Rates are from harmonic transition-state theory with quantum modes and no thermal expansion, times Skodje and Truhlar's tunnelling factor for a parabolic barrier. A prefactor is one saddle's rate divided by exp(−barrier/kT), so it includes the zero-point energy, which the barrier leaves out. Every method's rate has r²SCAN's prefactor, in which any other mode within 15 cm⁻¹ of zero counts as 15. The modes are the whole cell's, at the lower cutoff. Structures and charges are r²SCAN's. In, Ga and Zn count as bonded to O within 2.65, 2.35 and 2.5 Å, and to H within 2.45, 2.2 and 2.25. A bond to O is broken or made if it passes that by 0.15 Å on both sides. Coordinates are in Å from the O, the vacant site, the H or the middle of two H.", "film's_making": "The film is modelled by 6 cubic, periodic and stoichiometric cells of 150 atoms, with no surface and no hydrogen of their own. A learned potential cooled each from a melt, at 30 K/ps from 1,900 to 700 K, at no pressure. Most compositions were cooled more slowly, but those like this one then tend to crystallise. 2 more of this film's cells were dropped for beginning to crystallise. r²SCAN relaxed the cells to zero pressure, though a cube keeps a shear stress of about 1 GPa, and aged them: it put a vacancy (neutral, and +2) or a proton at each O, or a hydride beside each metal atom, relaxed, undid that and relaxed again, and kept any form that was over 0.04 eV lower with no O–O or metal–metal bond. A wider search can still find lower ones. A sputtered or ALD film isn't made so, and its structure may differ.", "known_errors": "At 34 sites r²SCAN's search was repeated with twice the effort and another seed. Of their 50 lowest barriers, 37 stayed within 0.05 eV. The rest moved by a median of 24%, and three several-fold, mostly as the defect began in another form. At the full cutoff and with opposite finite differences, 12 hops' r²SCAN prefactors moved by 0.08 of a decade (root mean square; 20%), but the harmonic approximation itself wasn't tested. Converged again in cells eight times as large, in r²SCAN at the lower cutoff, 61 barriers moved by 0.10 eV (root mean square; 12% of their mean), and most where the defect rearranges the film widely. Nine more had saddles whose filled level lay over r²SCAN's conduction edge or within 0.3 eV of it, and at least four of those ionised. Even with their electrons kept at the defect, the nine fell by 25% on average (17% in HSE06 at those structures), and two by over 75%. At the same structures, 31 r²SCAN barriers differed in VASP by 0.05 eV (root mean square; 6%). Against the RPA at the same structures, 36 barriers of defects with H were on average 12% lower in r²SCAN, and 7 to 8% in HSE06 and DD-PBE0, while HISS's scattered by 12%. For 24 of bare vacancies, the root mean square difference was 5% in HSE06 and DD-PBE0, 10% in r²SCAN and 14% in HISS. ", "lab_check": "We found no measured barrier or rate that is known to be this defect's, so these values are unchecked. Models of films' anneals and transistors' drift that were built on like calculations have missed their tests against measurements.", "cell": {"atoms": "In12 Zn60 O78", "side_Å": 12.31, "film's_density_g/cm³": 5.92}, "site": "cell 1, site 141 (In3), an O that was chosen at random, apart from its cell's others", "charges": [{"charge": "+2", "start": {"vacant_O_site_in_the_perfect_film": {"its_metals_(and_how_many_O_each_has)": "In at 2.08 Å (5 O), In at 2.09 Å (5 O), In at 2.17 Å (5 O)", "Bader_charge_e": -1.26, "electron's_potential_energy_over_the_mean_at_O_eV": -0.31}}, "search": "12 relaxations at neighbouring places, 47 NEBs and 38 saddles", "hops": [{"hop": "the vacancy moves", "saddles_on_the_way": 2, "film's_change": {"furthest_move": "O by 2.10 Å", "move_over_0.5_Å": "7 O, 7 Zn and 1 In", "bonds_broken": "1 In–O and 7 Zn–O", "bonds_made": "1 In–O and 8 Zn–O"}, "saddle": {"its_unstable_mode_moves_most": "O", "moving_O's_metals": "In at 2.01 Å (4 O), In at 2.16 Å (5 O), Zn at 2.25 Å (4 O), In at 2.50 Å (6 O)", "atoms_within_3.5_Å_of_the_moving_O_xyz": "O 0.00 0.00 0.00; In -1.76 -0.73 -0.64; In 1.88 -0.97 -0.46; Zn 0.10 0.49 2.20; In 0.99 2.24 -0.50; O 1.42 1.62 1.41; O 2.54 0.89 -1.21; O -3.00 1.00 -0.48; O 1.43 -2.87 0.28; O -2.32 -2.29 0.59; O -0.74 3.30 -0.06; O 1.50 -0.87 2.98", "imaginary_wavenumber_cm⁻¹": 44}, "end": {"metals_about_the_emptied_site": "InZn3"}, "end_over_the_start_eV": {"r²SCAN": -0.36, "HSE06": -0.43, "DD-PBE0": -0.44, "HISS": -0.55, "HSE06, relaxed": -0.43}, "barrier_eV": {"r²SCAN": 0.28, "HSE06": 0.22, "DD-PBE0": 0.22, "HISS": 0.14, "HSE06, relaxed": 0.23}, "barrier's_range_across_methods": {"eV": 0.14, "percent_of_their_mean": 63}, "repeats": [{"method": "Exact exchange with RPA correlation in our DFT code, on r²SCAN's orbitals, with a screening cutoff of 200 eV and at the same k-point and structures. The program warns of so coarse a mesh, but in one InGaZnO₄ cell a 2×2×2 one moved a level and two barriers by under 0.01 eV (about 1% of a barrier).", "barrier_eV": 0.23}, {"method": "r²SCAN in VASP 6.6.1, with its usual PAW potentials (In_d, Ga_d, Zn, O and H), at 600 eV and at the same k-point and structures. Where a filled level lies within 0.5 eV of the conduction edge, the lower of a singlet and a triplet is taken. A charged cell's PBEsol start warns of BRMIX, as it begins from neutral atoms.", "barrier_eV": 0.33}], "zero-point_change_eV": 0.05, "other_saddles_that_slow_it": [{"over_r²SCAN's_highest_eV": {"r²SCAN": -0.02, "HSE06": 0.05, "DD-PBE0": 0.05, "HISS": 0.13}, "imaginary_wavenumber_cm⁻¹": 89, "zero-point_change_eV": 0.0, "prefactor_THz": {"100 °C": 4.1, "250 °C": 4.3, "400 °C": 4.4}}], "rates": {"100 °C": {"prefactor_THz": 0.14, "log10_of_the_rate_per_second": {"r²SCAN": 7.4, "HSE06": 8.1, "DD-PBE0": 8.1, "HISS": 8.8, "HSE06, relaxed": 8.0}, "range_in_decades": 1.4}, "250 °C": {"prefactor_THz": 0.17, "log10_of_the_rate_per_second": {"r²SCAN": 8.5, "HSE06": 9.0, "DD-PBE0": 9.0, "HISS": 9.7, "HSE06, relaxed": 9.0}, "range_in_decades": 1.1}, "400 °C": {"prefactor_THz": 0.19, "log10_of_the_rate_per_second": {"r²SCAN": 9.2, "HSE06": 9.5, "DD-PBE0": 9.5, "HISS": 10.1, "HSE06, relaxed": 9.5}, "range_in_decades": 0.9}}, "notes": ["Its rates count the other saddle given too, while the barrier and the prefactor beside them are those of r²SCAN's highest alone. A height over it is from single points at both saddles, as the search left them, with spin tested only at a narrow gap. Relaxed HSE06 takes HSE06's."]}, {"hop": "the vacancy moves", "saddles_on_the_way": 3, "at_the_highest": "a rearrangement on the way", "film's_change": {"furthest_move": "O by 1.63 Å", "move_over_0.5_Å": "11 O, 11 Zn and 2 In", "bonds_broken": "2 In–O and 14 Zn–O", "bonds_made": "2 In–O and 15 Zn–O"}, "saddle": {"its_unstable_mode_moves_most": "O", "moving_O's_metals": "In at 2.04 Å (6 O), Zn at 2.05 Å (4 O), In at 2.07 Å (5 O)", "atoms_within_3.5_Å_of_the_moving_O_xyz": "O 0.00 0.00 0.00; In -0.44 -0.03 -1.99; Zn 0.88 -1.45 1.15; In 0.09 1.27 1.63; Zn 2.55 0.66 -0.71; O 0.24 -0.53 2.70; O 2.60 -0.48 0.90; O 1.74 0.06 -2.42; O -0.58 -2.22 -1.97; O -0.34 2.17 -2.36; O 0.46 3.11 0.75; O -2.65 0.45 -2.20", "imaginary_wavenumber_cm⁻¹": 58}, "end": {"metals_about_the_emptied_site": "In2Zn2"}, "end_over_the_start_eV": {"r²SCAN": -0.87, "HSE06": -0.82, "DD-PBE0": -0.82, "HISS": -0.8, "HSE06, relaxed": -0.81}, "barrier_eV": {"r²SCAN": 0.38, "HSE06": 0.48, "DD-PBE0": 0.48, "HISS": 0.58, "HSE06, relaxed": 0.47}, "barrier's_range_across_methods": {"eV": 0.2, "percent_of_their_mean": 42}, "zero-point_change_eV": -0.04, "other_saddles_that_slow_it": [{"over_r²SCAN's_highest_eV": {"r²SCAN": -0.06, "HSE06": -0.12, "DD-PBE0": -0.13, "HISS": -0.18}, "imaginary_wavenumber_cm⁻¹": 52, "zero-point_change_eV": -0.03, "prefactor_THz": {"100 °C": 9.2, "250 °C": 8.4, "400 °C": 8.1}}], "rates": {"100 °C": {"prefactor_THz": 11.0, "log10_of_the_rate_per_second": {"r²SCAN": 7.9, "HSE06": 6.6, "DD-PBE0": 6.5, "HISS": 5.2, "HSE06, relaxed": 6.7}, "range_in_decades": 2.7}, "250 °C": {"prefactor_THz": 9.5, "log10_of_the_rate_per_second": {"r²SCAN": 9.2, "HSE06": 8.4, "DD-PBE0": 8.3, "HISS": 7.4, "HSE06, relaxed": 8.4}, "range_in_decades": 1.8}, "400 °C": {"prefactor_THz": 8.9, "log10_of_the_rate_per_second": {"r²SCAN": 10.0, "HSE06": 9.3, "DD-PBE0": 9.3, "HISS": 8.6, "HSE06, relaxed": 9.4}, "range_in_decades": 1.4}}, "notes": ["Its rates count the other saddle given too, while the barrier and the prefactor beside them are those of r²SCAN's highest alone. A height over it is from single points at both saddles, as the search left them, with spin tested only at a narrow gap. Relaxed HSE06 takes HSE06's."]}, {"hop": "the vacancy moves", "saddles_on_the_way": 3, "film's_change": {"furthest_move": "O by 1.96 Å", "move_over_0.5_Å": "4 O and 7 Zn", "bonds_broken": "7 Zn–O", "bonds_made": "1 In–O and 8 Zn–O"}, "saddle": {"its_unstable_mode_moves_most": "O", "moving_O's_metals": "Zn at 1.92 Å (4 O), In at 2.02 Å (5 O), In at 2.10 Å (5 O)", "atoms_within_3.5_Å_of_the_moving_O_xyz": "O 0.00 0.00 0.00; Zn 0.38 0.59 -1.79; In -0.10 -1.75 1.01; In -0.69 1.80 0.82; O -0.16 2.37 -1.10; O -0.46 0.90 2.70; O 0.39 -2.85 -0.75; Zn 2.86 -0.04 0.90; O 1.85 -1.26 2.03; O 0.12 -0.79 -3.08; O -1.95 -1.48 2.16; O 3.15 -0.55 -0.93; Zn 2.29 -2.33 -1.19", "imaginary_wavenumber_cm⁻¹": 96}, "end": {"metals_about_the_emptied_site": "In2Zn3"}, "end_over_the_start_eV": {"r²SCAN": -0.41, "HSE06": -0.43, "DD-PBE0": -0.43, "HISS": -0.55, "HSE06, relaxed": -0.43}, "barrier_eV": {"r²SCAN": 0.41, "HSE06": 0.35, "DD-PBE0": 0.35, "HISS": 0.21, "HSE06, relaxed": 0.36}, "barrier's_range_across_methods": {"eV": 0.2, "percent_of_their_mean": 58}, "zero-point_change_eV": 0.06, "rates": {"100 °C": {"prefactor_THz": 0.95, "log10_of_the_rate_per_second": {"r²SCAN": 6.4, "HSE06": 7.2, "DD-PBE0": 7.2, "HISS": 9.1, "HSE06, relaxed": 7.1}, "range_in_decades": 2.7}, "250 °C": {"prefactor_THz": 1.3, "log10_of_the_rate_per_second": {"r²SCAN": 8.1, "HSE06": 8.7, "DD-PBE0": 8.7, "HISS": 10.0, "HSE06, relaxed": 8.6}, "range_in_decades": 1.9}, "400 °C": {"prefactor_THz": 1.4, "log10_of_the_rate_per_second": {"r²SCAN": 9.1, "HSE06": 9.5, "DD-PBE0": 9.5, "HISS": 10.6, "HSE06, relaxed": 9.5}, "range_in_decades": 1.5}}}]}, {"charge": "0", "start": {"vacant_O_site_in_the_perfect_film": {"its_metals_(and_how_many_O_each_has)": "In at 2.08 Å (5 O), In at 2.09 Å (5 O), In at 2.17 Å (5 O)", "Bader_charge_e": -1.26, "electron's_potential_energy_over_the_mean_at_O_eV": -0.31}, "trapped_electrons": {"of_the_highest_filled_level": "In with 3 O has 12% (and gains 0.64 e), In with 4 O has 8% (and gains 0.46 e)", "closest_of_those_metals": "In–In at 2.98 Å, against 3.50 in the perfect film"}}, "search": "13 relaxations at neighbouring places, 16 NEBs and 19 saddles", "ionising": "It can give electrons to the conduction band. In r²SCAN the lowest such way found has its top 0.68 eV over the start. That is only an upper bound, and has no rate, since the band lies well over its true edge at this k-point. That way is lower than any hop that was found at this charge, so in r²SCAN it would probably ionise first.", "hops": [{"hop": "the vacancy moves", "saddles_on_the_way": 2, "film's_change": {"furthest_move": "O by 3.09 Å", "move_over_0.5_Å": "3 O and 1 Zn", "bonds_broken": "1 In–O and 5 Zn–O", "bonds_made": "2 In–O and 5 Zn–O"}, "saddle": {"its_unstable_mode_moves_most": "O", "moving_O's_metals": "Zn at 1.97 Å (5 O), In at 2.01 Å (4 O), Zn at 2.45 Å (5 O)", "atoms_within_3.5_Å_of_the_moving_O_xyz": "O 0.00 0.00 0.00; Zn -0.32 -0.93 -1.70; In 0.70 0.77 1.72; Zn -2.44 0.17 0.12; Zn 2.53 0.03 -0.70; O -1.99 0.14 -1.88; O 1.92 -1.18 -1.99; O 2.78 0.78 1.00; In -1.16 -2.04 2.01; O -2.13 2.26 0.06; Zn -1.58 2.06 -1.88; O -2.49 -0.23 2.12; O -0.51 2.29 2.45; In 1.72 -2.23 1.90; O -0.37 -2.98 -1.65", "imaginary_wavenumber_cm⁻¹": 166}, "end": {"trapped_electrons": {"of_the_highest_filled_level": "In with 3 O has 23% (and gains 0.83 e), In with 4 O has 5% (and gains 0.14 e)", "closest_of_those_metals": "In–In at 2.99 Å, against 3.16 in the perfect film"}, "metals_about_the_emptied_site": "In2Zn3"}, "end_over_the_start_eV": {"r²SCAN": -0.21, "HSE06": -0.25, "DD-PBE0": -0.25, "HISS": -0.2, "HSE06, relaxed": -0.25}, "barrier_eV": {"r²SCAN": 1.17, "HSE06": 1.2, "DD-PBE0": 1.21, "HISS": 1.42, "HSE06, relaxed": 1.2}, "barrier's_range_across_methods": {"eV": 0.25, "percent_of_their_mean": 20}, "repeats": [{"method": "Exact exchange with RPA correlation in our DFT code, on r²SCAN's orbitals, with a screening cutoff of 200 eV and at the same k-point and structures. The program warns of so coarse a mesh, but in one InGaZnO₄ cell a 2×2×2 one moved a level and two barriers by under 0.01 eV (about 1% of a barrier).", "barrier_eV": 1.1}, {"method": "r²SCAN in VASP 6.6.1, with its usual PAW potentials (In_d, Ga_d, Zn, O and H), at 600 eV and at the same k-point and structures. Where a filled level lies within 0.5 eV of the conduction edge, the lower of a singlet and a triplet is taken. A charged cell's PBEsol start warns of BRMIX, as it begins from neutral atoms.", "barrier_eV": 1.15}], "zero-point_change_eV": -0.09, "rates": {"100 °C": {"prefactor_THz": 2800.0, "log10_of_the_rate_per_second": {"r²SCAN": -0.4, "HSE06": -0.8, "DD-PBE0": -0.9, "HISS": -3.7, "HSE06, relaxed": -0.8}, "range_in_decades": 3.3}, "250 °C": {"prefactor_THz": 2200.0, "log10_of_the_rate_per_second": {"r²SCAN": 4.1, "HSE06": 3.8, "DD-PBE0": 3.7, "HISS": 1.7, "HSE06, relaxed": 3.8}, "range_in_decades": 2.4}, "400 °C": {"prefactor_THz": 2100.0, "log10_of_the_rate_per_second": {"r²SCAN": 6.5, "HSE06": 6.3, "DD-PBE0": 6.2, "HISS": 4.7, "HSE06, relaxed": 6.3}, "range_in_decades": 1.8}}, "notes": ["At the end, in r²SCAN, the highest filled level lies over the conduction edge or within 0.3 eV of it, so in a larger cell the band may take its electrons.", "Its prefactor is unusually large, as the modes are much softer at the saddle. The harmonic rate may be too high, or another of its saddles may limit it."]}]}], "note_on_the_runs": "A run of rough relaxations has up to four, with the time of all and the steps of the longest.", "run_times": ["rough r²SCAN relaxations of a search, in our DFT code, 7 runs (149 atoms): 39 to 617 s each on 4 vCPUs (AMD EPYC, Intel Xeon).", "rough r²SCAN bands, with their saddles and descents, in our DFT code, 37 runs (149 atoms): 211 to 2,880 s each on 8 vCPUs (AMD EPYC, Intel Xeon).", "rough r²SCAN bands, with their saddles and descents, in our DFT code, 26 runs (149 atoms): 106 to 3,011 s each on 4 vCPUs (AMD EPYC, Intel Xeon).", "r²SCAN saddle search and single point, in our DFT code, 5 runs (149 atoms): 176 to 883 s each on 8 vCPUs (AMD EPYC, Intel Xeon).", "single points in HSE06, DD-PBE0, HISS, with the search for lower states, in our DFT code, 8 runs (149 atoms): 37 to 116 s each on one H100.", "HSE06 saddle search and single point, in our DFT code, 4 runs (149 atoms): 23 to 38 s each on one H100.", "r²SCAN relaxation and single point, in our DFT code, 4 runs (149 atoms): 215 to 400 s each on 8 vCPUs (Intel Xeon).", "HSE06 relaxation and single point, in our DFT code, 4 runs (149 atoms): 22 to 28 s each on one H100.", "the whole cell's rough r²SCAN force constants, by finite differences, in our DFT code, 8 runs (149 atoms): 135 to 186 s each on one H100.", "single point with r²SCAN, then the RPA, in our DFT code, 4 runs (149 atoms): 68 to 86 s each on one H100.", "single points in r²SCAN, HSE06, DD-PBE0, HISS, with the search for lower states, in our DFT code, 4 runs (149 atoms): 40 to 45 s each on one H100."]}